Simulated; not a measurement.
{"property": "energy of slip along a plane", "host": "MgO", "host_structure": "rock-salt", "slip": "slip by 1/2[1 -1 0] on (1 1 0)", "series": ["The slip by 1/2[1 -1 0] on (1 1 0) in rock-salt crystals", "Slip in rock-salt MgO"], "definition": "It's the generalised stacking-fault energy: the excess over the perfect crystal, for each unit of area, as the crystal above a plane slips on that below. Its highest value is the unstable fault energy, and isn't a dislocation's Peierls barrier. On the straight path the atoms and the cell relax only along the normal. Its second half mirrors its first. No atom relaxes along the vector, and the plane keeps its smallest cell, so a lower route may exist.", "method": "r²SCAN, with plane waves and PAW, in a leaning periodic cell of 30 atoms with no vacuum, and one slip plane in its 22 Å. The learned potential PET-MAD mapped 121 shifts, up to 1.0 Å to either side of the straight path. It found no route over 4% lower, and r²SCAN's top fell by under 2% when it was shaken and freed sideways. The plane waves faded out smoothly about a cutoff of 540 eV, with Gaussian smearing of 0.05 eV, and energies are taken to zero width. It was relaxed on 9×7×1 (generalised) k-points, and its energy is on 15×11×1 (generalised). The DFT code's search for lower electronic states ran on each final structure, and included magnetic ones. HSE06, PBEsol and LDA repeated the highest points as single points on r²SCAN's structures, at 510, 510 and 510 eV. The structures were scaled by 1.003 for PBEsol and 0.990 for LDA, which brings the pure host to that functional's own volume. HSE06 took the coarser mesh, and its energies add r²SCAN's change from that to the finer one. There is no spin–orbit coupling, and no vibration or temperature. Neighbours are listed out to 2.56 Å, or to 1.22 times the nearest one's distance if that is more.", "known_errors": "The energy of slip hasn't been checked against measurements. Cells half as long again moved six curves' tops by 0.3% on average. A search on a wider grid, with about four times the points, found no lower unbroken path for any of 20 curves drawn at random.", "geometry_r2SCAN": {"vector_in_the_printed_cells_ang": [2.973, 0.0, 0.0], "its_length_ang": 2.973, "gap_between_the_atomic_planes_ang": 1.486}, "straight_path": {"highest_energy_mJ_per_m2": {"r2SCAN": 1108, "HSE06": 1062, "PBEsol": 1055, "LDA": 1167}, "agreement": "The methods agree on the sign. They span 112, or 10% of their mean size.", "its_share_of_the_vector": 0.5, "steepest_slope_r2SCAN_GPa": 14.28, "curve_r2SCAN": {"share_of_the_vector": [0.1, 0.2, 0.3, 0.4, 0.5], "energy_mJ_per_m2": [269, 667, 930, 1066, 1108], "restoring_stress_GPa": [14.25, 11.37, 6.49, 2.86, 0.0], "expansion_along_the_normal_ang": [0.06, 0.16, 0.25, 0.3, 0.32], "gap_on_the_mesh_eV": [5.8, 5.58, 5.28, 5.02, 4.93], "shortest_distance_across_the_plane_ang": ["O–Mg 1.98", "Mg–O 1.96", "Mg–O 1.96", "Mg–O 1.96", "Mg–O 1.96"]}, "at_the_highest_point_r2SCAN": {"on_the_coarser_mesh_mJ_per_m2": 1108, "nearest_inequivalent_atoms": [{"element": "Mg", "height_ang": -3.89, "neighbours_ang": "2 O at 2.092, 2 O at 2.102, 2 O at 2.123", "bader_charge_e": 1.74}, {"element": "O", "height_ang": -3.88, "neighbours_ang": "2 Mg at 2.094, 2 Mg at 2.102, 2 Mg at 2.129", "bader_charge_e": -1.74}, {"element": "O", "height_ang": -2.37, "neighbours_ang": "2 Mg at 2.037, 2 Mg at 2.102, 2 Mg at 2.123", "bader_charge_e": -1.75}, {"element": "Mg", "height_ang": -2.36, "neighbours_ang": "2 O at 2.028, 2 O at 2.102, 2 O at 2.129", "bader_charge_e": 1.74}, {"element": "Mg", "height_ang": -0.98, "neighbours_ang": "1 O at 1.959, 2 O at 2.037, 2 O at 2.102", "bader_charge_e": 1.73}, {"element": "O", "height_ang": -0.98, "neighbours_ang": "1 Mg at 1.959, 2 Mg at 2.028, 2 Mg at 2.102", "bader_charge_e": -1.73}], "cell_ang": [[2.973, 0.0, 0.0], [0.0, 4.204, 0.0], [0.0, -2.102, 22.617]], "atoms_ang": ["Mg 1.486 2.102 0.794", "O 1.486 0.000 0.794", "Mg 0.000 0.000 2.282", "O 0.000 2.102 2.281", "Mg 1.486 2.102 3.766", "O 1.486 0.000 3.766", "Mg 0.000 0.000 5.258", "O 0.000 2.102 5.256", "Mg 1.486 2.102 6.728", "O 1.486 0.000 6.733", "Mg 0.000 0.000 8.257", "O 0.000 2.102 8.245", "Mg 1.486 2.102 9.637", "O 1.486 0.000 9.637", "Mg 1.486 0.000 11.596", "O 1.486 2.102 11.596", "Mg 0.000 2.102 12.976", "O 0.000 0.000 12.989", "Mg 1.486 0.000 14.505", "O 1.486 2.102 14.500", "Mg 0.000 2.102 15.975", "O 0.000 0.000 15.977", "Mg 1.486 0.000 17.468", "O 1.486 2.102 17.467", "Mg 0.000 2.102 18.952", "O 0.000 0.000 18.952", "Mg 1.486 0.000 20.439", "O 1.486 2.102 20.439", "Mg 0.000 2.102 21.925", "O 0.000 0.000 21.925"]}}, "perfect_crystal_r2SCAN": {"space_group": "Fm-3m (225)", "unstrained_cell_to_which_the_indices_refer": {"a_ang": 4.204, "b_ang": 4.204, "c_ang": 4.204, "alpha": 90.0, "beta": 90.0, "gamma": 90.0}, "bulk_modulus_at_fixed_shape_and_sites_GPa": 167, "unstrained_gap_eV": 5.69, "atoms": [{"element": "Mg", "neighbours_ang": "6 O at 2.102", "bader_charge_e": 1.74}, {"element": "O", "neighbours_ang": "6 Mg at 2.102", "bader_charge_e": -1.74}]}, "run_times": ["r²SCAN relaxation of the perfect crystal, in the DFT code (2 atoms): 7 s on 8 vCPUs (AMD EPYC).", "a search of paths of slip on the learned potential PET-MAD (18 atoms): 28 s on 16 vCPUs (Intel Xeon).", "r²SCAN single points of the perfect crystal, in the DFT code (30 atoms): 120 s on 8 vCPUs (Intel Xeon).", "r²SCAN relaxations and single points along a slip, in the DFT code, 6 runs (30 atoms): 74 to 378 s each on 16 vCPUs (AMD EPYC 9755, Intel Xeon).", "HSE06 single points on r²SCAN's structures, in the DFT code (30 atoms): 493 s on 16 vCPUs (AMD EPYC 9755).", "PBEsol search for the perfect crystal's volume, in the DFT code (2 atoms): 7 s on 8 vCPUs (AMD EPYC 9755).", "PBEsol single points on r²SCAN's structures, in the DFT code (30 atoms): 76 s on 16 vCPUs (Intel Xeon 6975P-C).", "LDA search for the perfect crystal's volume, in the DFT code (2 atoms): 5 s on 8 vCPUs (AMD EPYC 9755).", "LDA single points on r²SCAN's structures, in the DFT code (30 atoms): 63 s on 16 vCPUs (AMD EPYC 9755)."]}